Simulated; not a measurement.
{"property": "nucleation of a metal on a surface: a small cluster, flat against heaped", "metal": "Ru", "atoms": 6, "substrate": "Cu(100)", "series": ["Ru clusters on Cu(100), by the number of atoms", "Clusters of 6 atoms on Cu(100), by the metal", "Clusters of 6 Ru atoms, by the substrate"], "slab": "The slab was cut from the bulk crystal, and its lowest 32 atoms are held. Its cell has 80 atoms.", "method": "Plane-wave PAW DFT, with a dipole correction, a 3×3 k-mesh and 0.15 eV of Gaussian smearing, from which the energies are extrapolated to none. r²SCAN+rVV10 (cutoff 450 eV) chose the structures. RPBE (420 eV) and PBEsol (420 eV) relaxed those again wherever they give a value, with no wider search. Each of these has its own lattice constant. In the DFT code each final energy had a search for lower electronic states with collinear spins, which doesn't try every magnetic order. There is no spin–orbit, zero-point or thermal term, and no vibrations were calculated. The free atom is in each method's lowest state, which needn't be the real atom's.", "search": "The learned potentials PET-MAD-S v1.6.0 and PET-OMat-S v1.0.0 (with D3) relaxed 200 random, grown and altered starts, and any that split or came within 4.3 Å of its periodic image was dropped. r²SCAN+rVV10 at 450 eV on a 2×2 k-mesh shifted off Γ began to relax 15 of their low structures, and went on with 6, of which 3 had the full settings. A potential also chose some of the relaxations' steps, but every structure here ends on DFT's own forces (at most 0.06 eV/Å, or 0.08 in the other relaxed methods).", "definitions": "A cluster is heaped if an atom sits on top of others, or stands over 1.2 Å above one and clearly further from the slab, so an upright one counts. Any other is called flat, and can be tilted, puckered or even three-dimensional. Either may be a saddle. One under which a bond of the slab has parted counts apart, as reacted. Reactions, alloying and defects weren't searched for. But for their difference, the energies are of the lower of flat and heaped, and a positive binding is a gain.", "known_errors": "This method missed our own marks against measurements. In r²SCAN+rVV10, dimers' binding on metals had a median error of 47% (0.09 eV; always guessing the measured median gives 34%), too strong in 6 of 14, with the right sign in 10 of 11 changes over 0.1 eV. Lone atoms' binding, nearly all on metals, had a median error of 26% (0.53 eV; always guessing the measured median gives 15%), too strong in 21 of 26, with the right sign in 48 of 62 changes over 0.1 eV. Whether the flat cluster of six is the lower gave the observed wetting in 50 of 59 pairs, and wrongly said 'wets' in 9 and 'does not wet' in 0, while guessing that metals alone are wetted gets 50. No nitride, silica or passivated face was among these. A search of twice the effort from another seed, on 25 random pairs of this sort, ended over 0.1 eV lower for 8 of 129 structures and as much higher for 1 (by at most 1.2 eV, or 11% of that one's binding against free atoms). It found 6 forms that the first hadn't, and missed 3. With a denser mesh (and a metal one layer thicker) or a wider sheet, the binding per atom of 12 clusters of four against free atoms moved by at most 0.09 eV (2%). Heaped less flat moved by at most 0.11 eV (10% of its mean size), but for one case whose new search missed the lowest heap, by 2.0 eV.", "doubts": ["Some of these results are doubtful; see the notes after them."], "energies_eV": {"heaped less flat, for the whole cluster (positive if flat is lower)": {"r²SCAN+rVV10": 1.15, "RPBE": 0.28, "PBEsol": 0.74}, "binding per atom, against lone adatoms": {"r²SCAN+rVV10": 1.32, "RPBE": 1.38, "PBEsol": 1.64}, "binding of the last atom, against a lone adatom": {"r²SCAN+rVV10": 2.03, "RPBE": 2.09, "PBEsol": 2.62}, "energy per atom over the bulk metal": {"r²SCAN+rVV10": 1.5, "RPBE": 1.41, "PBEsol": 1.61}, "binding per atom, against free atoms": {"r²SCAN+rVV10": 5.17, "RPBE": 4.57, "PBEsol": 6.16}, "binding against two clusters, of 4 and 2 atoms": {"r²SCAN+rVV10": 1.63, "RPBE": 1.77, "PBEsol": 2.25}, "binding against two clusters, of 3 and 3 atoms": {"r²SCAN+rVV10": 2.89, "RPBE": 3.15, "PBEsol": 3.87}}, "agreement_on_the_sign": {"heaped less flat, for the whole cluster (positive if flat is lower)": "all 3 methods agree", "binding per atom, against lone adatoms": "all 3 methods agree"}, "structures_in_r²SCAN+rVV10": {"surface_cell_ang": [[10.07, 0.0], [0.0, 10.07]], "flat": {"shape": "planar", "raised_atoms": 0, "distances_between_neighbours_ang": [2.35, 2.38, 2.39, 2.41, 2.41, 2.42, 2.42], "each_atom's_nearest_in_the_slab_ang": ["Cu 2.52, Cu 2.53, Cu 2.55, Cu 2.55", "Cu 2.53, Cu 2.53, Cu 2.55, Cu 2.55", "Cu 2.59, Cu 2.59, Cu 2.61, Cu 2.62", "Cu 2.58, Cu 2.59, Cu 2.61, Cu 2.62", "Cu 2.58, Cu 2.59, Cu 2.61, Cu 2.62", "Cu 2.58, Cu 2.59, Cu 2.61, Cu 2.62"], "heights_over_the_clean_slab's_highest_atom_but_H_ang": [1.7, 1.7, 1.9, 1.89, 1.9, 1.9], "largest_move_of_a_slab_atom_but_H_ang": 0.16, "bader_charge_e": -0.33, "atoms'_Hirshfeld_moments_muB": [0.5, 0.6, -1.5, 1.5, -1.5, 1.5], "moment_of_the_cell_muB": 1.0, "work_function_eV": 4.53, "binding_within_the_cluster_lifted_off_and_frozen_eV": 16.43, "binding_of_that_frozen_cluster_to_the_slab_eV": 14.62, "distance_to_its_periodic_image_ang": 5.3, "atoms_from_its_middle_ang": ["Ru 1.17 0.00 -0.13", "Ru -1.18 0.00 -0.13", "Ru 1.19 2.41 0.07", "Ru 1.20 -2.40 0.06", "Ru -1.19 2.41 0.07", "Ru -1.19 -2.41 0.06"], "nearest_slab_atoms_ang": ["Cu 2.56 1.27 -1.81", "Cu -2.58 1.27 -1.80", "Cu 2.56 -1.27 -1.81", "Cu -2.58 -1.28 -1.80", "Cu -0.01 -1.29 -1.99", "Cu -0.01 1.29 -1.98", "Cu 0.00 3.81 -1.75", "Cu 0.00 -3.81 -1.75", "Cu 2.51 -3.78 -1.73", "Cu 2.50 3.78 -1.73", "Cu -2.51 -3.78 -1.72", "Cu -2.51 3.77 -1.72"]}, "heaped": {"shape": "three-dimensional", "raised_atoms": 2, "distances_between_neighbours_ang": [2.26, 2.33, 2.33, 2.36, 2.36, 2.36, 2.36, 2.44, 2.44, 3.29, 3.29, 3.29, 3.29], "each_atom's_nearest_in_the_slab_ang": ["Cu 2.56, Cu 2.56, Cu 2.57, Cu 2.59", "Cu 2.56, Cu 2.56, Cu 2.57, Cu 2.59", "Cu 2.56, Cu 2.56, Cu 2.57, Cu 2.59", "Cu 2.56, Cu 2.56, Cu 2.57, Cu 2.59", "Cu 4.05", "Cu 4.05"], "heights_over_the_clean_slab's_highest_atom_but_H_ang": [1.79, 1.79, 1.79, 1.79, 3.81, 3.81], "largest_move_of_a_slab_atom_but_H_ang": 0.18, "bader_charge_e": 0.0, "atoms'_Hirshfeld_moments_muB": [0.3, 0.3, 0.3, 0.3, 0.5, 0.5], "moment_of_the_cell_muB": 2.4, "work_function_eV": 4.0, "binding_within_the_cluster_lifted_off_and_frozen_eV": 19.0, "binding_of_that_frozen_cluster_to_the_slab_eV": 10.9, "distance_to_its_periodic_image_ang": 7.6, "atoms_from_its_middle_ang": ["Ru 1.16 -1.22 -0.67", "Ru -1.16 -1.22 -0.67", "Ru -1.16 1.22 -0.67", "Ru 1.16 1.22 -0.67", "Ru -1.13 0.00 1.35", "Ru 1.13 0.00 1.35"], "nearest_slab_atoms_ang": ["Cu -2.57 0.00 -2.44", "Cu 2.57 0.00 -2.44", "Cu 0.00 2.64 -2.47", "Cu 0.00 -2.64 -2.47", "Cu -2.54 2.54 -2.39", "Cu 2.54 2.54 -2.39", "Cu 2.54 -2.54 -2.39", "Cu -2.54 -2.54 -2.39", "Cu 0.00 0.00 -2.64"]}}, "lone_adatom": {"binding_against_the_free_atom_eV": {"r²SCAN+rVV10": 3.85, "RPBE": 3.18, "PBEsol": 4.52}, "in_r²SCAN+rVV10": {"each_atom's_nearest_in_the_slab_ang": ["Cu 2.44, Cu 2.44, Cu 2.44, Cu 2.44"], "heights_over_the_clean_slab's_highest_atom_but_H_ang": [1.62], "largest_move_of_a_slab_atom_but_H_ang": 0.08, "bader_charge_e": -0.03, "atoms'_Hirshfeld_moments_muB": [2.2], "moment_of_the_cell_muB": 2.2, "work_function_eV": 4.33}}, "free_atom's_unpaired_electrons": {"r²SCAN+rVV10": 4.0, "RPBE": 4.0, "PBEsol": 4.0}, "bulk_metal_cohesive_energy_eV": {"r²SCAN+rVV10": 6.67, "RPBE": 5.98, "PBEsol": 7.77}, "clean_slab_in_r²SCAN+rVV10": {"work_function_eV": 4.6}, "other_runs": "Those of the lone adatom, the clean slab and the other references are in this pair's record of two atoms, and each smaller cluster's in its own.", "notes_on_the_results": {"doubts": ["The program questioned the state or energy of the heaped cluster of 5 in PBEsol (unconfirmed_state)."]}, "run_times": ["search for a cluster's structures on the learned potential PET-MAD-S v1.6.0 (86 atoms): 555 s on 8 vCPUs (AMD EPYC).", "search for a cluster's structures on the learned potential PET-OMat-S v1.0.0 (86 atoms): 553 s on 8 vCPUs (AMD EPYC).", "r²SCAN+rVV10 points of a first look at a cluster (first steps chosen on PET-MAD-S v1.6.0, corrected to them), in the DFT code, 9 runs (86 atoms): 396 to 1,237 s each on 8 vCPUs (AMD EPYC).", "r²SCAN+rVV10 points of a first look at a cluster (first steps chosen on PET-OMat-S v1.0.0, corrected to them), in the DFT code, 6 runs (86 atoms): 394 to 1,862 s each on 8 vCPUs (AMD EPYC).", "r²SCAN+rVV10 points that relax a cluster (first steps chosen on PET-MAD-S v1.6.0, corrected to them), in the DFT code, 2 runs (86 atoms): 445 to 532 s each on 8 vCPUs (AMD EPYC).", "r²SCAN+rVV10 points that relax a cluster, with the search for lower states (first steps chosen on PET-MAD-S v1.6.0, corrected to them), in the DFT code, 2 runs (86 atoms): 1,483 to 1,513 s each on 16 vCPUs (AMD EPYC).", "r²SCAN+rVV10 points that relax a cluster, with the search for lower states (first steps chosen on PET-OMat-S v1.0.0, corrected to them), in the DFT code (86 atoms): 6,678 s on 16 vCPUs (Intel Xeon).", "RPBE points that relax a cluster, with the search for lower states (first steps chosen on PET-OMat-S v1.0.0, corrected to them), in the DFT code (86 atoms): 2,165 s on 16 vCPUs (Intel Xeon).", "PBEsol points that relax a cluster, with the search for lower states (first steps chosen on PET-OMat-S v1.0.0, corrected to them), in the DFT code (86 atoms): 974 s on 16 vCPUs (Intel Xeon).", "r²SCAN+rVV10 single points of a cluster lifted off its slab, with the search for lower states, in the DFT code, 2 runs (6 atoms): 301 to 832 s each on 8 vCPUs (AMD EPYC, Intel Xeon).", "RPBE points that relax a cluster, with the search for lower states (first steps chosen on PET-MAD-S v1.6.0, corrected to them), in the DFT code (86 atoms): 1,034 s on 16 vCPUs (AMD EPYC).", "PBEsol points that relax a cluster, with the search for lower states (first steps chosen on PET-MAD-S v1.6.0, corrected to them), in the DFT code (86 atoms): 894 s on 16 vCPUs (Intel Xeon)."]}